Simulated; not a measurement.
{"formula": "FrAg3S2", "space_group": "P-3m1", "property": "band gap", "method": {"name": "HSE06, without phonons or spin–orbit coupling, but for the values that name the coupling", "program": "dft", "known_error": "In our tests on 80 compounds of Cu or Ag, HSE06 missed the measured gap by 0.35 eV on average, and was usually too narrow."}, "notes": ["HSE06's band edges were sought on its k-mesh, at points where the ground state's bands lie at or near their edges, and where its own levels pointed to a narrower gap. So a place that symmetry doesn't fix is usually taken from those bands, and is only rough.", "The change that spin–orbit coupling makes to the gap is from HSE06 made self-consistent with it.", "Coordinates of k are in the reciprocal axes of the conventional cell.", "The remaining notes are on the crystal's structure and ground state.", "Nearly all the compounds of Fr from which the hull is built are copies of like elements' compounds, so a missing competing phase is likelier than usual."], "values": {"band_gap_eV": 2.91, "gap_type": "indirect", "valence_top_at": "A", "conduction_bottom_at": "M", "least_direct_gap_eV": 3.26, "least_direct_gap_at": "near k = (0, 0, 0.2)", "band_gap_with_spin_orbit_eV": 2.87, "least_direct_gap_with_spin_orbit_eV": 3.23}, "structure": {"cell": {"a": 5.943, "c": 5.878}, "sites": [["Fr", "1a", 0, 0, 0], ["Ag", "3f", 0.5, 0, 0.5], ["S", "2d", "1/3", "2/3", 0.2197]], "relaxed_in": "r²SCAN+rVV10", "starting_structure": "a guess, made by putting other elements into another crystal's structure, with its cell estimated from like compounds, by learned potentials and a fit to DFT's volumes"}, "ground_state": {"method": "r²SCAN+rVV10", "program": "dft", "energy_above_hull_meV_per_atom": 19, "band_gap_eV": 2.25, "band_gap_with_spin_orbit_eV": 2.22, "magnetic_order": "none"}, "notes_on_the_results": {"notes": ["The remaining notes are on the crystal's structure and ground state.", "The crystal lies 19 meV per atom above another structure of this formula, one built by analogy with a form of CsAg₃S₂, in space group C2/m."]}, "run_times": {"this_property": ["HSE06 single point with band energies, 2 runs (6 atoms, bands at 3 k-points): 34 s (4×4×4 k-mesh) and 37 s (3×3×3 k-mesh) on 16 vCPUs (Intel Xeon).", "HSE06+SOC single point with band energies (6 atoms, 3×3×3 k-mesh, bands at 3 k-points): 3.9 min on 32 vCPUs (Intel Xeon).", "Together these used 2.4 vCPU-hours."]}}